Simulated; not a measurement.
{"formula": "CeCu6O8Br", "space_group": "Fm-3m", "property": "plasma frequency and Fermi velocity", "method": {"name": "r²SCAN", "program": "The DFT code and BoltzTraP2 26.3.1", "known_error": "In our tests on 28 metals, its plasma frequencies missed the measured ones by 13% in the median and were mostly too high, most of all in the magnets Fe and FeSn, at 1.7 and 2.6 times the measured."}, "notes": ["BoltzTraP2 interpolated the bands from 641 irreducible k-points. The sums over the Fermi surface are at 300 K, without spin–orbit coupling, averaged over magnetic domains. The plasma frequency is Drude's, unscreened. All electrons are taken to have one mean free path λ, which isn't calculated. Correlations that make electrons heavier are left out.", "These are the figures of the magnetic order that is given, and can change much with that order.", "Where Ce's 4f states lie at the Fermi level, their correlation can make the real velocity and plasma frequency far lower.", "The remaining notes are on the crystal's structure and ground state.", "r²SCAN leaves the 4f electron of trivalent Ce at the Fermi level, which can make an insulator a metal. A partly filled 4f shell has several states in r²SCAN, and a calculation can end in one that is up to 0.1 eV per atom above the lowest.", "Without a U, r²SCAN can turn an insulating oxide or halide with moments into a metal.", "r²SCAN can give a metal moments that are too large, or that the real one lacks, and can choose the wrong order."], "caution": "Some of these results are doubtful; see the notes after them.", "values": {"plasma_frequency_eV": 0.79, "rms_fermi_velocity_1e5_m_per_s": 1.85, "resistivity_times_mean_free_path_1e-16_ohm_m2": 163, "spin_polarisation_of_current_percent": 100}, "structure": {"cell": {"a": 9.283}, "sites": [["Ce", "4a", 0, 0, 0], ["Cu", "24d", 0, 0.25, 0.25], ["O", "32f", 0.1448, 0.1448, 0.1448], ["Br", "4b", 0.5, 0.5, 0.5]], "relaxed_in": "r²SCAN", "starting_structure": "a guess, made by putting other elements into another crystal's structure, and relaxing or resizing it with learned potentials"}, "ground_state": {"method": "r²SCAN", "program": "dft", "energy_above_hull_meV_per_atom": 0, "magnetic_order": "ferrimagnetic"}, "notes_on_the_results": {"notes": ["The mean plasma frequency is 0.79 eV for the majority spin and 0.02 eV for the minority spin, which add in squares. In these sums the two spins have 0.09 and 0.00 states per eV and atom. With one relaxation time, the current's spin polarisation is 100%, in favour of the majority spin.", "In this method it has few carriers, whose number rests on a slight overlap of the bands, so these figures are only rough."]}, "run_times": {"this_property": ["r²SCAN single point with band energies, 8 runs (16 atoms, 432 k-points, spin-polarised): from 22 s (bands at 40 k-points) to 1.7 min (bands at 320 k-points) on 16 vCPUs (Intel Xeon), summing to 8.8 min.", "BoltzTraP2, band interpolation and Boltzmann transport, 4 runs (16 atoms, 7 bands): from 3 s (40 irreducible k-points) to 5 s (641 irreducible k-points) on 4 vCPUs (Intel Xeon), summing to 15 s.", "Together these used 2.4 vCPU-hours."]}}